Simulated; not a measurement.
{"formula": "CaSnB", "space_group": "P-6m2", "property": "plasma frequency and Fermi velocity", "method": {"name": "r²SCAN", "program": "The DFT code and BoltzTraP2 26.3.1", "known_error": "In our tests on 28 metals, its plasma frequencies missed the measured ones by 13% in the median and were mostly too high, most of all in the magnets Fe and FeSn, at 1.7 and 2.6 times the measured."}, "notes": ["BoltzTraP2 interpolated the bands from 264 irreducible k-points. The sums over the Fermi surface are at 300 K, without spin–orbit coupling. The plasma frequency is Drude's, unscreened. All electrons are taken to have one mean free path λ, which isn't calculated. Correlations that make electrons heavier are left out."], "values": {"plasma_frequency_eV": 4.33, "rms_fermi_velocity_1e5_m_per_s": 6.87, "resistivity_times_mean_free_path_1e-16_ohm_m2": 18.5, "lowest_plasma_frequency_eV": 3.9, "highest_plasma_frequency_eV": 4.54, "resistivity_times_mean_free_path_along_best_axis_1e-16_ohm_m2": 16.8, "resistivity_times_mean_free_path_along_worst_axis_1e-16_ohm_m2": 23.3}, "structure": {"cell": {"a": 3.933, "c": 4.505}, "sites": [["Ca", "1a", 0, 0, 0], ["B", "1d", "1/3", "2/3", 0.5], ["Sn", "1f", "2/3", "1/3", 0.5]], "relaxed_in": "r²SCAN", "starting_structure": "a guess, made by putting other elements into a known structure and scaling its cell"}, "ground_state": {"method": "r²SCAN", "program": "dft", "energy_above_hull_meV_per_atom": 533, "magnetic_order": "none"}, "notes_on_the_results": {"notes": ["The plasma frequency is 4.54 eV in the ab plane and 3.90 along c, with a root mean square of 4.33. On their own k-mesh, these sums have 0.31 states per eV and atom at the Fermi level.", "The resistivity times λ is 16.8 × 10⁻¹⁶ Ω m² in the ab plane and 23.3 along c, with a harmonic mean of 18.5."]}, "run_times": {"this_property": ["r²SCAN single point with band energies, 3 runs (3 atoms, 900 k-points): from 5 s (bands at 264 k-points) to 10 s (bands at 320 k-points) on 4 vCPUs (AMD EPYC), summing to 22 s.", "BoltzTraP2, band interpolation and Boltzmann transport, 2 runs (3 atoms, 1 band): 4 s (114 irreducible k-points) and 5 s (264 irreducible k-points) on 4 vCPUs (Intel Xeon).", "Together these used 2.1 vCPU-minutes."]}}